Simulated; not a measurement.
{"series": "Pairs of N on a site of O with a defect on a site of O in rock-salt MgO, at the charge 0", "what_changes": "the partner", "about": "These values are gathered from the members' own records, and the series may have further members that aren't given here. A pair of members is compared in the methods that have both. The methods disagree on it if two put it in opposite orders, each by more than any stated margin, and it's otherwise too close to tell if one is within that margin. Signs are counted likewise. A percentage is null where the mean size is within the margin. Agreement between methods doesn't show that they're right.", "quantities": [{"quantity": "the relaxation volume, in Å³", "methods_and_checks": ["Plane-wave PAW DFT, from supercells' stresses, with each method on its own lattice. Against measurements, and as a share of their mean size, HSE06 missed the volumes of 12 dopants in Si, Ge, GaAs and diamond by 20% on average, the pressure shifts of 16 levels in Si, Ge, GaAs and InP by 19%, and the traceless dipoles of 6 defects in Si and diamond by 26%, with every clear sign right. Most of those levels' shifts are largely the band's own. No other host was checked, and so no oxide or nitride."], "members": [{"member": "F on a site of O", "HSE06": 5.4, "DD-r²SCAN": 5.1, "r²SCAN": 5.3}, {"member": "a vacancy of O", "HSE06": 5.6, "DD-r²SCAN": 5.6, "r²SCAN": 5.6}], "agreement": {"margin": 0.7, "all methods": {"on_each_member's_sign": {"agree": 2, "disagree": 0}, "on_each_pair's_order": {"agree": 0, "disagree": 0, "too_close_to_tell": 1}}, "DD-r²SCAN against HSE06": {"on_each_member's_sign": {"agree": 2, "disagree": 0}, "on_each_pair's_order": {"agree": 0, "disagree": 0, "too_close_to_tell": 1}, "mean_difference": -0.15, "mean_absolute_difference_as_percent_of_the_mean_size": 2.7, "mean_absolute_difference_in_changes_between_members_as_percent_of_their_mean_size": null}, "r²SCAN against HSE06": {"on_each_member's_sign": {"agree": 2, "disagree": 0}, "on_each_pair's_order": {"agree": 0, "disagree": 0, "too_close_to_tell": 1}, "mean_difference": -0.05, "mean_absolute_difference_as_percent_of_the_mean_size": 0.9, "mean_absolute_difference_in_changes_between_members_as_percent_of_their_mean_size": null}}}]}